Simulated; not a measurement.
{"property": "segregation of a dopant, solute or vacancy to a planar fault", "host": "ZrN", "host_structure": "rock-salt", "fault": "coherent twin boundary through the cations on (1 1 1)", "guest": "Sc on a site of Zr", "series": ["Guests on sites of Zr at the coherent twin boundary through the cations on (1 1 1) in rock-salt ZrN"], "definition": "A segregation energy is that of the cell with the guest at a site, less that with it at the reference, 8.0 Å from the fault's middle. A negative one means that the fault binds the guest. The crystal is mirrored across the boundary.", "method": "r²SCAN, with plane waves and PAW, in a fixed periodic cell of 252 sites, in which the faults lie 19 Å apart and the guest 9.7 Å from its images. The learned potential PET-MAD, which knows no charge, relaxed 12 starts, with the guest or its neighbours pushed off each site. r²SCAN relaxed every atom, from each ideal site, keeping each start's symmetry. The plane waves faded out smoothly about a cutoff of 510 eV, with Gaussian smearing of 0.2 eV, and energies are taken to zero width. It was relaxed on 3×3×1 k-points, and its energy is on 8×8×2. The DFT code's search for lower electronic states ran on each final structure, on the coarser mesh, and included magnetic ones. PBEsol and RPBE repeated the main sites as single points on r²SCAN's structures, at 480 and 480 eV. The structures were scaled by 0.993 for PBEsol and 1.007 for RPBE, which brings the pure host to that functional's own volume. There is no spin–orbit coupling, and no vibration or temperature. Neighbours are listed out to 2.80 Å, or to 1.22 times the nearest one's distance if that is more. The guest was also pushed 0.3 Å and relaxed again, at the twin's own site along the normal and both ways in the plane, and at the farthest site along the normal.", "known_errors": "These segregation energies haven't been checked against measurements. Wider or longer cells, or denser k-meshes, moved the energies of ten substitutional solutes in nonmagnetic elemental metals by 0.005 eV (5%) on average, and at most by 0.02. Larger cells weren't tried in compounds. A search with three times the starts and no symmetry changed one of 13 cases drawn at random, none of them an interstitial, by over 0.01 eV. That was Ni in TiN, by 0.06, which can leave its site in several directions. A metal's expansion is an estimate, corrected by the finer mesh's stress and a guessed stiffness, and can differ by 0.05 Å from its relaxed structure's.", "segregation_energy_on_the_site_nearest_the_fault's_middle_eV": {"r2SCAN": 0.472, "PBEsol": 0.376, "RPBE": 0.374}, "agreement": "The methods agree on the sign. They span 0.098, or 24% of their mean size.", "lowest_site_near_the_fault": {"height_ang": -2.68, "segregation_energy_eV": {"r2SCAN": -0.045, "PBEsol": -0.036, "RPBE": -0.037}}, "sites": [{"height_ang": 0.0, "segregation_energy_eV": {"r2SCAN": 0.472, "PBEsol": 0.376, "RPBE": 0.374}, "r2SCAN": {"without_the_guest": {"neighbours_ang": "6 N at 2.339", "bader_charge_e": 1.74}, "neighbours_ang": "6 N at 2.341", "move_off_the_site_ang": 0.0, "bader_charge_e": 1.67, "segregation_on_the_coarser_mesh_eV": 0.484}}, {"height_ang": -2.68, "segregation_energy_eV": {"r2SCAN": -0.045, "PBEsol": -0.036, "RPBE": -0.037}, "r2SCAN": {"without_the_guest": {"neighbours_ang": "3 N at 2.266, 3 N at 2.285", "bader_charge_e": 2.06}, "neighbours_ang": "3 N at 2.242, 3 N at 2.281", "move_off_the_site_ang": 0.01, "bader_charge_e": 1.8, "segregation_on_the_coarser_mesh_eV": -0.021}}, {"height_ang": -5.34, "segregation_energy_eV": {"r2SCAN": -0.008}, "r2SCAN": {"without_the_guest": {"neighbours_ang": "3 N at 2.289, 3 N at 2.311", "bader_charge_e": 1.95}, "neighbours_ang": "3 N at 2.261, 3 N at 2.284", "move_off_the_site_ang": 0.0, "bader_charge_e": 1.78, "segregation_on_the_coarser_mesh_eV": -0.012}}, {"height_ang": -7.97, "role": "the reference", "stands_at_eV": 0.0, "r2SCAN": {"without_the_guest": {"neighbours_ang": "3 N at 2.286, 3 N at 2.297", "bader_charge_e": 1.98}, "neighbours_ang": "3 N at 2.265, 3 N at 2.273", "move_off_the_site_ang": 0.01, "bader_charge_e": 1.78}}], "change_in_the_fault's_energy_for_each_percent_of_those_sites_mJ_per_m2": {"about": "It's an estimate for dilute guests spread at random, with no segregation. One part sums the energies on the 3 atomic planes of Zr nearest the fault, and is uncertain by about 0.4, from the reference alone. The other is from the fault's own stress, as each per cent changes the lattice by −0.021%, taken as alike along all axes.", "r2SCAN": 5.6, "its_parts": {"from_the_sites": 6.7, "from_the_lattice": -1.1}}, "relaxation_volume_at_the_reference_from_the_cell's_pressure_r2SCAN_ang3": -1.5, "clean_fault_r2SCAN": {"energy_mJ_per_m2": 43.8, "expansion_along_the_normal_ang": 0.08, "volume_for_each_site_ang3": 12.1}, "perfect_crystal_r2SCAN": {"space_group": "Fm-3m (225)", "unstrained_cell_to_which_the_indices_refer": {"a_ang": 4.586, "b_ang": 4.586, "c_ang": 4.586, "alpha": 90.0, "beta": 90.0, "gamma": 90.0}, "bulk_modulus_at_fixed_shape_and_sites_GPa": 262}, "structures_r2SCAN": {"about": "The atoms are those nearest the guest, in Å from it, with z along the fault's normal.", "cell_ang": [[9.729, 0.0, 0.0], [-4.864, 8.425, 0.0], [0.0, 0.0, 37.212]], "at_a_height_of_0.0_ang": ["Sc 0.000 0.000 0.000", "N -1.625 -0.938 -1.400", "N -1.625 -0.938 1.401", "N 0.000 1.876 -1.400", "N 0.000 1.876 1.401", "N 1.625 -0.938 -1.400", "N 1.625 -0.938 1.401", "Zr 1.616 2.813 0.000", "Zr -1.629 -2.806 0.000", "Zr 3.244 -0.007 0.000", "Zr 1.629 -2.806 0.000", "Zr -3.244 -0.007 0.000", "Zr -1.616 2.813 0.000", "Zr 1.613 0.932 -2.659", "Zr 1.613 0.932 2.659", "Zr 0.000 -1.863 -2.659", "Zr 0.000 -1.863 2.659", "Zr -1.613 0.932 -2.659", "Zr -1.613 0.932 2.659", "N 0.000 0.000 -3.987", "N 0.000 0.000 3.987", "N 3.242 1.872 -1.399", "N 3.242 1.872 1.399", "N 0.000 -3.744 -1.399", "N 0.000 -3.744 1.399", "N -3.242 1.872 -1.399", "N -3.242 1.872 1.399"], "at_the_reference": ["Sc 0.000 0.000 0.000", "N 1.604 0.926 1.304", "N 0.000 -1.852 1.304", "N -1.604 0.926 1.304", "N -1.608 -0.928 -1.311", "N 0.000 1.857 -1.311", "N 1.608 -0.928 -1.311", "Zr -1.616 -0.933 2.630", "Zr 0.000 1.866 2.630", "Zr 1.616 -0.933 2.630", "Zr 1.619 2.803 0.008", "Zr -1.618 -2.804 0.008", "Zr 3.237 0.001 0.008", "Zr 1.618 -2.804 0.008", "Zr -3.237 0.001 0.008", "Zr -1.619 2.803 0.008", "Zr 1.618 0.934 -2.644", "Zr 0.000 -1.869 -2.644", "Zr -1.618 0.934 -2.644", "N 0.000 0.000 -3.960", "N 3.242 -1.872 1.316", "N 0.000 3.744 1.316", "N -3.242 -1.872 1.316", "N 3.242 1.872 -1.322", "N 0.000 -3.744 -1.322", "N -3.242 1.872 -1.322", "N 0.000 0.000 3.986"]}, "run_times": ["r²SCAN relaxation of the perfect crystal, in the DFT code (2 atoms): 22 s on 8 vCPUs (AMD EPYC).", "a search of a boundary's structures on the learned potential PET-MAD (28 atoms): 44 s on 16 vCPUs (Intel Xeon).", "r²SCAN relaxation of a fault, with single points of it and of the perfect crystal, in the DFT code (28 atoms): 509 s on 16 vCPUs (AMD EPYC).", "a search of a guest's sites and forms on the learned potential PET-MAD (252 atoms): 57 s on 16 vCPUs (AMD EPYC).", "r²SCAN runs of the wide cell without a guest, in the DFT code, 2 runs (252 atoms): 510 to 936 s each on 16 vCPUs (AMD EPYC, Intel Xeon).", "r²SCAN relaxation and single point of a guest at one site, in the DFT code, 2 runs (252 atoms): 67 to 93 s each on one H100.", "r²SCAN relaxation and single point of a guest at one site, in the DFT code, 6 runs (252 atoms): 1,262 to 3,269 s each on 32 vCPUs (AMD EPYC, Intel Xeon).", "PBEsol search for the perfect crystal's volume, in the DFT code (2 atoms): 23 s on 8 vCPUs (Intel Xeon).", "PBEsol single points on r²SCAN's structures, in the DFT code, 2 runs (252 atoms): 35 to 46 s each on one H100.", "PBEsol single points on r²SCAN's structures, in the DFT code (252 atoms): 1,244 s on 16 vCPUs (AMD EPYC 9755).", "RPBE search for the perfect crystal's volume, in the DFT code (2 atoms): 23 s on 8 vCPUs (Intel Xeon).", "RPBE single points on r²SCAN's structures, in the DFT code, 3 runs (252 atoms): 1,506 to 4,993 s each on 16 vCPUs (AMD EPYC 9755, Intel Xeon)."]}